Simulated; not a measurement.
{"formula": "ScHfNi", "space_group": "Pnma", "property": "orbital make-up of the electronic states", "method": {"name": "r²SCAN, with Löwdin's projections of the states", "program": "our DFT code", "known_error": "In our tests on 61 crystals, our DFT code and VASP agreed within 0.05 eV on a centre and 1 point on a share nine times in ten, but another choice of orbitals often changes a share by 10 to 60% of itself, and typically moves a centre by 0.1 eV, or by 0.3 for an early metal's d and 0.7 for a metal's p."}, "notes": ["Our DFT code projects the states on free atoms' orbitals, made orthogonal by Löwdin's method, and our own script averages over energy, so counts and shares are approximate.", "A shell's centre is the mean energy of the middle 80% of its filled states, over all its element's atoms, and its marks are the means around their 10% and 90% points. Its count includes its share of the bonds, so a formally empty shell has one too.", "Energies are from the Fermi level, and states are counted down to −12 eV, or −17 for Sc 3d and Hf 5d. A shell may have gaps between its marks, so its centre is a mean and needn't be a level. Weight in a distant band can pull a mark far out, and the centre too.", "Densities of states are of both spins, and are converged to about 5%, except beside narrow peaks and in dips. Those at the Fermi level are averaged over about 0.1 eV, so beside a steep edge they take in its tail.", "The rest of the states lies in shells that aren't named, such as most elements' outer s, or in no orbital, as between the atoms. Most metals' empty p shells aren't projected on, so their neighbours' counts and shares take in part of that weight.", "The d shell of Sc is wide enough to take in part of the neighbours' states, so its weight in the filled states and at the Fermi level can be too high.", "These states are calculated without spin–orbit coupling, which would split Hf 5d."], "structure": {"cell": {"a": 6.428, "b": 4.498, "c": 7.668}, "sites": [["Sc", "4c", 0.0187, 0.25, 0.1758], ["Hf", "4c", 0.1461, 0.25, 0.5855], ["Ni", "4c", 0.2591, 0.25, 0.9118]], "relaxed_in": "r²SCAN", "starting_structure": "a guess, made by putting other elements into another crystal's structure, and relaxing or resizing it with learned potentials"}, "values": {"filled_shells": {"Sc 3d": {"electrons_per_atom": 1.8, "centre_eV": -1.67, "lower_mark_eV": -3.5, "upper_mark_eV": -0.3}, "Hf 5d": {"electrons_per_atom": 3.3, "centre_eV": -1.95, "lower_mark_eV": -3.5, "upper_mark_eV": -0.4}, "Ni 3d": {"electrons_per_atom": 8.8, "centre_eV": -2.44, "lower_mark_eV": -3.1, "upper_mark_eV": -1.7}}, "states_at_the_fermi_level_per_eV_per_atom": 0.58, "mean_states_per_eV_per_atom_in_ranges_from_the_fermi_level": {"−1.5 to 0 eV": 0.78, "−0.3 to 0 eV": 0.67, "0 to 0.3 eV": 0.61, "0 to 1.5 eV": 1.01}, "shares_at_the_fermi_level_percent": {"Sc 3d": 38, "Hf 5d": 31, "Ni 3d": 14, "the rest": 17}, "states_at_the_fermi_level_per_eV_per_atom_of_its_element": {"Sc 3d": 0.67, "Hf 5d": 0.55, "Ni 3d": 0.24}}, "ground_state": {"method": "r²SCAN", "program": "our DFT code", "energy_above_hull_meV_per_atom": 0, "magnetic_order": "none"}, "notes_on_the_results": {"notes": ["Within 1.5 eV of the Fermi level the density of states, per eV and atom and averaged over about 0.1 eV, is highest (1.92) at +0.95 eV. Within 1.5 eV of the Fermi level it is lowest (0.28) at +0.60 eV."]}, "run_times": {"this_property": ["Our DFT code, r²SCAN single point with density of states (12 atoms, 240 k-points, 1,350-point k-mesh for the density of states): 39 s on 16 vCPUs (AMD EPYC)."]}}